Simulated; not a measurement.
{"series": "Selective deposition: each precursor on a layer of NMe₃ [trimethylamine] on bare Mo(110)", "what_changes": "the precursor", "about": "These values are gathered from the members' own records, and the series may have further members that aren't given here. A pair of members is compared in the methods that have both. The methods disagree on it if two put it in opposite orders, each by more than any stated margin, and it's otherwise too close to tell if one is within that margin. Signs are counted likewise. A percentage is null where the mean size is within the margin. Agreement between methods doesn't show that they're right.", "quantities": [{"quantity": "the whole precursor's adsorption energy on the full layer, in eV", "methods_and_checks": ["Plane-wave PAW DFT on slabs in the DFT code. Learned potentials proposed the structures, r²SCAN+rVV10 converged them, and any other method is a single point on those. Energies have no zero-point terms. Each member has the fastest of its searched reactions, by transition-state theory at 250 °C and 10 Pa, so the sort can change along the series. A product can fall back until its by-product leaves, or until a further step uses it up, which is assumed to take a second. An H atom that splits off an arriving molecule on a metal is assumed not to return. The layer is one packing in a small periodic cell, on an ideal slab, and a missing molecule repeats in every cell. A real layer has a range of gaps, and boundaries and dirt, and can spread aside to make room. A co-reactant can also change it, as by hydrolysing a silane's remaining ligands. So these numbers don't say whether a real film grows. No barrier in a layer has been checked against a measurement. Forty cases on layers were searched again, from another seed and with twice the effort. In r²SCAN+rVV10, 76 bound states moved by 0.06 eV on average (5% of the binding), and three were lower by 0.2 to 0.9 eV. 126 reactions' tops moved by 0.15 eV (13% of their mean distance from the gas's level): 12 were lower by 0.2 to 1.3 eV, and 14 higher by 0.2 to 1.0. So the fastest rate at 250 °C moved over a hundredfold on 17 of 75 faces. Both searches share their potentials and their rules for sites, and can miss the same path. These are calculated steps on ideal slabs, and no forecast of whether or where a film grows, even where the methods agree. A rule that we built on such steps called 22 of 50 published cases of selective deposition rightly (44%), where always saying “no selectivity” gets 25."], "members": [{"member": "MoCl₅ [molybdenum pentachloride]", "r²SCAN+rVV10": -4.48, "rev-vdW-DF2": -3.99, "optB88-vdW": -3.92}, {"member": "MoO₂Cl₂ [dichlorodioxomolybdenum]", "r²SCAN+rVV10": -4.81, "rev-vdW-DF2": -4.26, "optB88-vdW": -4.35}]}, {"quantity": "the energy of the fastest reaction's top on the full layer, from the reactants, in eV", "methods_and_checks": ["Plane-wave PAW DFT on slabs in the DFT code. Learned potentials proposed the structures, r²SCAN+rVV10 converged them, and any other method is a single point on those. Energies have no zero-point terms. Each member has the fastest of its searched reactions, by transition-state theory at 250 °C and 10 Pa, so the sort can change along the series. A product can fall back until its by-product leaves, or until a further step uses it up, which is assumed to take a second. An H atom that splits off an arriving molecule on a metal is assumed not to return. The layer is one packing in a small periodic cell, on an ideal slab, and a missing molecule repeats in every cell. A real layer has a range of gaps, and boundaries and dirt, and can spread aside to make room. A co-reactant can also change it, as by hydrolysing a silane's remaining ligands. So these numbers don't say whether a real film grows. No barrier in a layer has been checked against a measurement. Forty cases on layers were searched again, from another seed and with twice the effort. In r²SCAN+rVV10, 76 bound states moved by 0.06 eV on average (5% of the binding), and three were lower by 0.2 to 0.9 eV. 126 reactions' tops moved by 0.15 eV (13% of their mean distance from the gas's level): 12 were lower by 0.2 to 1.3 eV, and 14 higher by 0.2 to 1.0. So the fastest rate at 250 °C moved over a hundredfold on 17 of 75 faces. Both searches share their potentials and their rules for sites, and can miss the same path. These are calculated steps on ideal slabs, and no forecast of whether or where a film grows, even where the methods agree. A rule that we built on such steps called 22 of 50 published cases of selective deposition rightly (44%), where always saying “no selectivity” gets 25."], "members": [{"member": "MoCl₅ [molybdenum pentachloride]", "note": "MoCl₅ → MoCl₄* + Cl*. Somewhere on its path inhibitors have moved across the face, with no barrier calculated for that.", "r²SCAN+rVV10": -4.44, "rev-vdW-DF2": -3.95, "optB88-vdW": -3.89}, {"member": "MoO₂Cl₂ [dichlorodioxomolybdenum]", "note": "MoO₂Cl₂ → its products* (Mo–Cl parted). It's taken to have no barrier, which DFT didn't test."}]}, {"quantity": "the whole precursor's adsorption energy on the layer with one molecule missing, in eV", "methods_and_checks": ["Plane-wave PAW DFT on slabs in the DFT code. Learned potentials proposed the structures, r²SCAN+rVV10 converged them, and any other method is a single point on those. Energies have no zero-point terms. Each member has the fastest of its searched reactions, by transition-state theory at 250 °C and 10 Pa, so the sort can change along the series. A product can fall back until its by-product leaves, or until a further step uses it up, which is assumed to take a second. An H atom that splits off an arriving molecule on a metal is assumed not to return. The layer is one packing in a small periodic cell, on an ideal slab, and a missing molecule repeats in every cell. A real layer has a range of gaps, and boundaries and dirt, and can spread aside to make room. A co-reactant can also change it, as by hydrolysing a silane's remaining ligands. So these numbers don't say whether a real film grows. No barrier in a layer has been checked against a measurement. Forty cases on layers were searched again, from another seed and with twice the effort. In r²SCAN+rVV10, 76 bound states moved by 0.06 eV on average (5% of the binding), and three were lower by 0.2 to 0.9 eV. 126 reactions' tops moved by 0.15 eV (13% of their mean distance from the gas's level): 12 were lower by 0.2 to 1.3 eV, and 14 higher by 0.2 to 1.0. So the fastest rate at 250 °C moved over a hundredfold on 17 of 75 faces. Both searches share their potentials and their rules for sites, and can miss the same path. These are calculated steps on ideal slabs, and no forecast of whether or where a film grows, even where the methods agree. A rule that we built on such steps called 22 of 50 published cases of selective deposition rightly (44%), where always saying “no selectivity” gets 25."], "members": [{"member": "MoCl₅ [molybdenum pentachloride]", "r²SCAN+rVV10": -5.85, "rev-vdW-DF2": -5.29, "optB88-vdW": -5.35}, {"member": "MoO₂Cl₂ [dichlorodioxomolybdenum]", "r²SCAN+rVV10": -4.56, "rev-vdW-DF2": -4.08, "optB88-vdW": -4.17}]}, {"quantity": "the energy of the fastest reaction's top on the layer with one molecule missing, from the reactants, in eV", "methods_and_checks": ["Plane-wave PAW DFT on slabs in the DFT code. Learned potentials proposed the structures, r²SCAN+rVV10 converged them, and any other method is a single point on those. Energies have no zero-point terms. Each member has the fastest of its searched reactions, by transition-state theory at 250 °C and 10 Pa, so the sort can change along the series. A product can fall back until its by-product leaves, or until a further step uses it up, which is assumed to take a second. An H atom that splits off an arriving molecule on a metal is assumed not to return. The layer is one packing in a small periodic cell, on an ideal slab, and a missing molecule repeats in every cell. A real layer has a range of gaps, and boundaries and dirt, and can spread aside to make room. A co-reactant can also change it, as by hydrolysing a silane's remaining ligands. So these numbers don't say whether a real film grows. No barrier in a layer has been checked against a measurement. Forty cases on layers were searched again, from another seed and with twice the effort. In r²SCAN+rVV10, 76 bound states moved by 0.06 eV on average (5% of the binding), and three were lower by 0.2 to 0.9 eV. 126 reactions' tops moved by 0.15 eV (13% of their mean distance from the gas's level): 12 were lower by 0.2 to 1.3 eV, and 14 higher by 0.2 to 1.0. So the fastest rate at 250 °C moved over a hundredfold on 17 of 75 faces. Both searches share their potentials and their rules for sites, and can miss the same path. These are calculated steps on ideal slabs, and no forecast of whether or where a film grows, even where the methods agree. A rule that we built on such steps called 22 of 50 published cases of selective deposition rightly (44%), where always saying “no selectivity” gets 25."], "members": [{"member": "MoCl₅ [molybdenum pentachloride]", "note": "MoCl₅ → MoCl₄* + Cl*, where the product has changes beyond this equation (1 more Cl parted from the Mo). Its top is a constrained structure, and no saddle. Somewhere on its path other bonds changed too, or an inhibitor was pushed up.", "r²SCAN+rVV10": -5.4, "rev-vdW-DF2": -4.94, "optB88-vdW": -4.9}, {"member": "MoO₂Cl₂ [dichlorodioxomolybdenum]", "note": "MoO₂Cl₂ → its products* (Mo–O parted and Mo–Cl parted). It's taken to have no barrier, which DFT didn't test."}]}]}